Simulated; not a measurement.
{"material": "Fm-3m BaS(100) on Fm-3m LiCl(100)", "family": "junctions of semiconductors and insulators", "design": {"substrate": "LiCl", "film": "BaS", "fit": 1}, "method": "One abrupt interface between two stoichiometric slabs in vacuum, at 0 K, with the film strained to the substrate. Indices are on the axes of each space group's standard setting. Each crystal was relaxed beforehand in r²SCAN+rVV10 in VASP. The learned potential PET-MAD ranked its faces and endings, and with D3 chose the arrangement, and but for magnetic metals and some other magnets set the film's thinning and inner displacements and each slab's far face, which DFT holds as they are. r²SCAN+rVV10 in our DFT code (PAW, 480 eV, dipole correction) relaxed up to 6 Å on each side of the interface, and the same atoms of each slab alone, for up to three pairs of endings. The values are those of the pair with the highest work of separation less the cost of its two cuts, which is the potential's less what the bare slabs gain in DFT. Band edges are those of the unstrained bulk crystals in HSE06, plus any spin–orbit shift from r²SCAN in VASP, lined up by the atoms' potentials in each slab's middle, and followed to the interface along any field there.", "check_against_measurements": {"summary": "The valence offsets were compared with published measurements on 103 pairs, whatever face was measured, and the conduction offsets on 40, many of them derived from measured gaps. They were 0.91 and 0.93 eV off (root mean square). Half of the valence offsets were within 0.38 eV, but 19 missed by over 1 eV, and the worst by 3.9 eV. Sorted afterwards, those with a face that is said to be made neutral by a partly filled plane, or with a warning of a field, did no better than predicting no change, and those with a gap of over 6 eV were about 1.2 eV off. The work and the dipole are unchecked. About a fifth of the library was added after this comparison: most of its magnets, ordered alloys and semimetals, every crystal of over 24 atoms, and those with Pr, Nd or a noble gas.", "properties": {"valence offset": {"bar": "missed, with a mean error in a change of 0.92 eV, against a bar of 0.35 and 1.76 for predicting no change", "least_change_taken_as_resolved": "0.95 eV"}, "conduction offset": {"bar": "missed, with a mean error in a change of 0.70 eV, against a bar of 0.35 and 1.42 for predicting no change", "least_change_taken_as_resolved": "0.95 eV"}}}, "known_limit": "Our DFT code often warns that a k-mesh, which is shifted off Γ, lacks the crystal's symmetry. For 107 bulk crystals with that warning, the HSE06 gaps were within 0.1 eV of VASP's. Its effect on the slabs is untested.", "warnings": ["Nothing tests how far the two crystals would react in time, or whether this interface could be grown. Other faces, endings or oxygen contents can give very different values."], "substrate": {"formula": "LiCl", "space_group": "Fm-3m", "lattice_lengths_A": [5.083, 5.083, 5.083], "face": "(100)", "cells_in_the_ending": 1, "outer_planes_before_relaxing": "LiCl, LiCl at 2.5 Å", "on_the_relaxed_bare_face": "each element's outermost atom lies at a depth of 0.0 Å for Cl and 0.2 Å for Li", "hse06_gap_eV": 7.89, "r2scan_rvv10_gap_without_spin_orbit_coupling_eV": 7.33, "spin_orbit_coupling_included": false, "bare_ionisation_energy_eV": 7.85, "bare_electron_affinity_eV": -0.04}, "film": {"formula": "BaS", "space_group": "Fm-3m", "lattice_lengths_A": [6.388, 6.388, 6.388], "face": "(100)", "cells_in_the_ending": 1, "outer_planes_before_relaxing": "BaS, BaS at 3.2 Å", "on_the_relaxed_bare_face": "each element's outermost atom lies at a depth of 0.0 Å for Ba and 0.0 Å for S", "note": "The lattice lengths are the unstrained crystal's, and the bare levels the strained film's.", "hse06_gap_eV": 3.07, "r2scan_rvv10_gap_without_spin_orbit_coupling_eV": 2.5, "spin_orbit_coupling_included": true, "bare_ionisation_energy_eV": 4.98, "bare_electron_affinity_eV": 1.92}, "fit": "5 cells of BaS(100) on 8 of LiCl(100), with [031] along [001], in 103.3 Å² and 188 atoms; the film is strained by +0.6% and +0.6% in the plane and +0.0% along its normal", "values": {"valence_offset_eV": 2.11, "conduction_offset_eV": -2.71, "work_of_separation_J_per_m2": 0.34, "shortest_distance_across_A": 2.41, "interface_dipole_eV": -0.75, "alignment": "straddling (type I), with the lower conduction edge in BaS and the higher valence edge in BaS"}, "standard_errors": {}, "definitions": {"valence_offset_eV": "The film's valence edge less the substrate's.", "conduction_offset_eV": "The film's conduction edge less the substrate's.", "work_of_separation_J_per_m2": "The energy to part the interface into two relaxed slabs, with the film still strained.", "shortest_distance_across_A": "The shortest distance between an atom of the substrate and one of the film.", "interface_dipole_eV": "How far joining raises the film's levels against the substrate's, from where a common vacuum level puts them."}, "search": ["the learned potential PET-MAD, with D3's dispersion, relaxed 32 placings, and has a work of separation of 0.47 J/m² for this one", "LiCl ends, before relaxing and in one cell of its face, in LiCl, LiCl at 2.5 Å", "BaS ends, before relaxing and in one cell of its face, in BaS, BaS at 3.2 Å"], "other_endings": [], "bonding": "shortest distance across 2.41 Å (S–Li, the film's atom first); contacts within 1.17 times their covalent radii and 0.7 Å of both atoms' shortest: S–Li 1.9 per nm² at 2.41 Å, Ba–Cl 5.8 per nm² at 3.22–3.70 Å, Ba–Li 4.8 per nm² at 3.73–3.99 Å", "structure": {"cell_A": [[7.188, 7.188, 0.0], [-7.188, 7.188, 0.0], [0.0, 0.0, 50.4]], "symbols": "Li Cl Li Cl Li Cl Li Cl Li Cl Li Cl Li Cl Li Cl Li Cl Li Cl Li Cl Li Cl Li Cl Li Cl Li Cl Li Cl Li Cl Li Cl Li Cl Li Cl Li Cl Li Cl Li Cl Li Cl Li Cl Li Cl Li Cl Li Cl Li Cl Li Cl Li Cl Li Cl Li Cl Li Cl Li Cl Li Cl Li Cl Li Cl Li Cl Li Cl Li Cl Li Cl Li Cl Li Cl Li Cl Li Cl Li Cl Li Cl Li Cl Li Cl Li Cl Li Cl Li Cl Li Cl Li Cl Li Cl Li Cl Li Cl Li Cl Li Cl Li Cl Li Cl Li Cl Li Cl Ba S Ba S Ba S Ba S Ba S Ba S Ba S Ba S Ba S Ba S Ba S Ba S Ba S Ba S Ba S Ba S Ba S Ba S Ba S Ba S Ba S Ba S Ba S Ba S Ba S Ba S Ba S Ba S Ba S Ba S", "substrate_atoms": 128, "positions_from_the_learned_potential_A": [[-1.79, 5.39, 6.86], [-3.59, 3.59, 6.69], [-3.58, 3.6, 9.23], [-1.8, 5.39, 9.3], [-1.8, 5.39, 11.81], [-3.59, 3.59, 11.81], [-3.59, 3.59, 14.36], [-1.8, 5.39, 14.36], [-1.8, 5.39, 16.9], [-3.59, 3.59, 16.9], [-3.59, 3.59, 19.44], [-1.8, 5.39, 19.44], [-1.79, 5.45, 21.89], [3.61, 10.75, 21.9], [-3.48, 3.61, 24.18], [-1.88, 5.5, 24.4], [-1.79, 8.99, 6.86], [-3.59, 7.19, 6.69], [-3.58, 7.19, 9.23], [-1.8, 8.98, 9.3], [-1.8, 8.98, 11.81], [-3.59, 7.19, 11.81], [-3.59, 7.19, 14.36], [-1.8, 8.98, 14.36], [-1.8, 8.98, 16.9], [-3.59, 7.19, 16.9], [-3.59, 7.19, 19.44], [-1.8, 8.98, 19.44], [-1.87, 9.06, 21.94], [-3.63, 7.21, 21.91], [-3.68, 7.14, 24.21], [-1.89, 8.93, 24.71], [-5.39, 8.99, 6.86], [-7.18, 7.19, 6.69], [-7.18, 7.19, 9.23], [-5.39, 8.98, 9.3], [1.8, 1.8, 11.81], [0.0, 0.0, 11.81], [0.0, 0.0, 14.36], [1.8, 1.8, 14.36], [1.8, 1.8, 16.9], [0.0, 0.0, 16.9], [0.0, 0.0, 19.44], [1.8, 1.8, 19.44], [1.81, 1.86, 21.91], [0.01, 14.36, 22.05], [0.18, 14.16, 24.43], [-5.44, 8.82, 24.76], [1.8, 5.39, 6.86], [0.0, 3.59, 6.69], [0.01, 3.6, 9.23], [1.8, 5.39, 9.3], [1.8, 5.39, 11.81], [-0.0, 3.59, 11.81], [-0.0, 3.59, 14.36], [1.8, 5.39, 14.36], [1.8, 5.39, 16.9], [-0.0, 3.59, 16.9], [-0.0, 3.59, 19.44], [1.8, 5.39, 19.44], [1.89, 5.42, 21.94], [0.02, 3.6, 21.98], [-0.14, 3.86, 24.3], [1.63, 5.42, 24.77], [1.8, 8.99, 6.86], [0.0, 7.19, 6.69], [0.01, 7.19, 9.23], [1.8, 8.98, 9.3], [1.8, 8.98, 11.81], [-0.0, 7.19, 11.81], [-0.0, 7.19, 14.36], [1.8, 8.98, 14.36], [1.8, 8.98, 16.9], [-0.0, 7.19, 16.9], [-0.0, 7.19, 19.44], [1.8, 8.98, 19.44], [1.88, 8.93, 21.94], [0.02, 7.22, 21.99], [-0.08, 7.27, 24.33], [1.92, 8.98, 24.74], [-5.39, 5.39, 6.86], [0.0, 10.78, 6.69], [0.01, 10.79, 9.23], [1.8, 12.58, 9.3], [1.8, 12.58, 11.81], [0.0, 10.78, 11.81], [0.0, 10.78, 14.36], [1.8, 12.58, 14.36], [1.8, 12.58, 16.9], [0.0, 10.78, 16.9], [0.0, 10.78, 19.44], [1.8, 12.58, 19.44], [1.76, 12.53, 21.93], [-0.02, 10.75, 22.05], [0.01, 10.63, 24.45], [1.89, 12.41, 24.55], [-1.79, 12.58, 6.86], [-3.59, 10.78, 6.69], [-3.58, 10.79, 9.23], [-1.8, 12.58, 9.3], [-1.8, 12.58, 11.81], [3.59, 3.59, 11.81], [3.59, 3.59, 14.36], [-1.8, 12.58, 14.36], [-1.8, 12.58, 16.9], [3.59, 3.59, 16.9], [3.59, 3.59, 19.44], [-1.8, 12.58, 19.44], [5.31, 5.38, 21.98], [3.57, 3.61, 22.07], [3.16, 3.54, 25.36], [-1.7, 12.62, 24.8], [-1.79, 1.8, 6.86], [3.6, 7.19, 6.69], [3.6, 7.19, 9.23], [5.39, 8.98, 9.3], [5.39, 8.98, 11.81], [3.59, 7.19, 11.81], [3.59, 7.19, 14.36], [5.39, 8.98, 14.36], [5.39, 8.98, 16.9], [3.59, 7.19, 16.9], [3.59, 7.19, 19.44], [5.39, 8.98, 19.44], [5.41, 8.92, 21.91], [3.63, 7.19, 22.06], [3.99, 7.5, 25.34], [-1.66, 2.03, 24.7], [-5.79, 6.35, 43.71], [-0.04, 2.04, 43.71], [-0.04, 2.05, 40.58], [-5.79, 6.36, 40.59], [-5.79, 6.36, 37.38], [-0.04, 2.04, 37.38], [-0.04, 2.04, 34.19], [-5.79, 6.36, 34.19], [-5.78, 6.36, 30.99], [-0.04, 2.04, 30.98], [-0.04, 2.03, 27.7], [-5.8, 6.4, 27.93], [-1.47, 4.92, 43.71], [-2.91, 7.79, 43.71], [-2.91, 7.8, 40.58], [-1.48, 4.92, 40.59], [-1.48, 4.92, 37.38], [-2.92, 7.79, 37.38], [-2.92, 7.79, 34.19], [-1.48, 4.92, 34.19], [-1.49, 4.9, 30.98], [-2.91, 7.81, 30.99], [-2.88, 7.79, 27.76], [-1.48, 4.88, 27.92], [-0.04, 9.23, 43.71], [-1.47, 12.11, 43.71], [-1.47, 12.11, 40.58], [-0.04, 9.24, 40.59], [-0.04, 9.23, 37.38], [-1.48, 12.11, 37.38], [-1.48, 12.11, 34.19], [-0.04, 9.23, 34.19], [-0.04, 9.23, 31.0], [-1.49, 12.12, 31.05], [-1.43, 12.11, 27.89], [-0.04, 9.26, 27.95], [4.28, 7.79, 43.71], [2.84, 10.67, 43.71], [2.84, 10.67, 40.58], [4.27, 7.8, 40.59], [4.27, 7.79, 37.38], [2.83, 10.67, 37.38], [2.83, 10.67, 34.19], [4.27, 7.79, 34.19], [4.27, 7.8, 30.96], [2.83, 10.66, 30.98], [2.79, 10.68, 27.73], [4.21, 7.74, 27.81], [2.84, 3.48, 43.71], [1.4, 6.36, 43.71], [1.4, 6.36, 40.58], [2.84, 3.49, 40.59], [2.83, 3.48, 37.38], [1.4, 6.36, 37.38], [1.4, 6.36, 34.19], [2.83, 3.48, 34.19], [2.83, 3.47, 30.96], [1.41, 6.34, 31.02], [1.35, 6.35, 27.83], [2.9, 3.5, 27.82]], "relaxed_positions_A": [[-1.79, 5.39, 6.86], [-3.59, 3.59, 6.69], [-3.58, 3.6, 9.23], [-1.8, 5.39, 9.3], [-1.8, 5.39, 11.81], [-3.59, 3.59, 11.81], [-3.59, 3.59, 14.36], [-1.8, 5.39, 14.36], [-1.8, 5.39, 16.9], [-3.59, 3.59, 16.9], [-3.59, 3.59, 19.44], [-1.8, 5.39, 19.44], [-1.79, 5.44, 21.93], [3.61, 10.75, 21.88], [-3.5, 3.61, 24.2], [-1.88, 5.49, 24.37], [-1.79, 8.99, 6.86], [-3.59, 7.19, 6.69], [-3.58, 7.19, 9.23], [-1.8, 8.98, 9.3], [-1.8, 8.98, 11.81], [-3.59, 7.19, 11.81], [-3.59, 7.19, 14.36], [-1.8, 8.98, 14.36], [-1.8, 8.98, 16.9], [-3.59, 7.19, 16.9], [-3.59, 7.19, 19.44], [-1.8, 8.98, 19.44], [-1.87, 9.05, 22.03], [-3.63, 7.21, 21.89], [-3.68, 7.15, 24.22], [-1.89, 8.93, 24.64], [-5.39, 8.99, 6.86], [-7.18, 7.19, 6.69], [-7.18, 7.19, 9.23], [-5.39, 8.98, 9.3], [1.8, 1.8, 11.81], [0.0, 0.0, 11.81], [0.0, 0.0, 14.36], [1.8, 1.8, 14.36], [1.8, 1.8, 16.9], [0.0, 0.0, 16.9], [0.0, 0.0, 19.44], [1.8, 1.8, 19.44], [1.8, 1.85, 22.03], [0.0, 14.35, 22.03], [0.18, 14.16, 24.49], [-5.44, 8.86, 24.66], [1.8, 5.39, 6.86], [0.0, 3.59, 6.69], [0.01, 3.6, 9.23], [1.8, 5.39, 9.3], [1.8, 5.39, 11.81], [0.0, 3.59, 11.81], [0.0, 3.59, 14.36], [1.8, 5.39, 14.36], [1.8, 5.39, 16.9], [0.0, 3.59, 16.9], [0.0, 3.59, 19.44], [1.8, 5.39, 19.44], [1.89, 5.42, 22.05], [0.01, 3.61, 21.96], [-0.14, 3.84, 24.33], [1.64, 5.42, 24.72], [1.8, 8.99, 6.86], [0.0, 7.19, 6.69], [0.01, 7.19, 9.23], [1.8, 8.98, 9.3], [1.8, 8.98, 11.81], [0.0, 7.19, 11.81], [0.0, 7.19, 14.36], [1.8, 8.98, 14.36], [1.8, 8.98, 16.9], [0.0, 7.19, 16.9], [0.0, 7.19, 19.44], [1.8, 8.98, 19.44], [1.86, 8.92, 22.03], [0.02, 7.22, 21.97], [-0.07, 7.27, 24.35], [1.92, 8.98, 24.65], [-5.39, 5.39, 6.86], [0.0, 10.78, 6.69], [0.01, 10.79, 9.23], [1.8, 12.58, 9.3], [1.8, 12.58, 11.81], [0.0, 10.78, 11.81], [0.0, 10.78, 14.36], [1.8, 12.58, 14.36], [1.8, 12.58, 16.9], [0.0, 10.78, 16.9], [0.0, 10.78, 19.44], [1.8, 12.58, 19.44], [1.76, 12.52, 21.97], [-0.02, 10.75, 22.04], [0.01, 10.6, 24.51], [1.88, 12.43, 24.49], [-1.79, 12.58, 6.86], [-3.59, 10.78, 6.69], [-3.58, 10.79, 9.23], [-1.8, 12.58, 9.3], [-1.8, 12.58, 11.81], [3.59, 3.59, 11.81], [3.59, 3.59, 14.36], [-1.8, 12.58, 14.36], [-1.8, 12.58, 16.9], [3.59, 3.59, 16.9], [3.59, 3.59, 19.44], [-1.8, 12.58, 19.44], [5.31, 5.38, 22.11], [3.57, 3.61, 22.01], [3.13, 3.54, 25.4], [-1.72, 12.61, 24.76], [-1.79, 1.8, 6.86], [3.6, 7.19, 6.69], [3.6, 7.19, 9.23], [5.39, 8.98, 9.3], [5.39, 8.98, 11.81], [3.59, 7.19, 11.81], [3.59, 7.19, 14.36], [5.39, 8.98, 14.36], [5.39, 8.98, 16.9], [3.59, 7.19, 16.9], [3.59, 7.19, 19.44], [5.39, 8.98, 19.44], [5.41, 8.92, 22.0], [3.62, 7.19, 21.99], [3.99, 7.5, 25.41], [-1.68, 1.99, 24.63], [-5.79, 6.35, 43.72], [-0.04, 2.04, 43.72], [-0.04, 2.04, 40.6], [-5.8, 6.36, 40.6], [-5.8, 6.35, 37.39], [-0.05, 2.04, 37.39], [-0.05, 2.04, 34.2], [-5.8, 6.35, 34.2], [-5.79, 6.36, 31.02], [-0.05, 2.04, 30.96], [-0.05, 2.03, 27.79], [-5.82, 6.4, 27.91], [-1.48, 4.91, 43.72], [-2.92, 7.79, 43.72], [-2.92, 7.79, 40.6], [-1.48, 4.92, 40.6], [-1.49, 4.91, 37.39], [-2.92, 7.79, 37.39], [-2.92, 7.79, 34.2], [-1.49, 4.91, 34.2], [-1.49, 4.9, 31.02], [-2.92, 7.8, 30.97], [-2.88, 7.77, 27.83], [-1.48, 4.87, 27.92], [-0.04, 9.22, 43.72], [-1.48, 12.1, 43.72], [-1.48, 12.11, 40.6], [-0.05, 9.23, 40.6], [-0.05, 9.23, 37.39], [-1.49, 12.1, 37.39], [-1.49, 12.1, 34.2], [-0.05, 9.23, 34.2], [-0.04, 9.23, 31.03], [-1.5, 12.11, 31.03], [-1.44, 12.1, 27.93], [-0.04, 9.25, 27.91], [4.27, 7.79, 43.72], [2.83, 10.66, 43.72], [2.83, 10.67, 40.6], [4.27, 7.79, 40.6], [4.27, 7.79, 37.39], [2.83, 10.66, 37.39], [2.83, 10.66, 34.2], [4.27, 7.79, 34.2], [4.26, 7.8, 31.0], [2.82, 10.66, 30.97], [2.78, 10.69, 27.81], [4.2, 7.74, 27.81], [2.83, 3.47, 43.72], [1.39, 6.35, 43.72], [1.39, 6.36, 40.6], [2.83, 3.48, 40.6], [2.83, 3.48, 37.39], [1.39, 6.35, 37.39], [1.39, 6.35, 34.2], [2.83, 3.48, 34.2], [2.83, 3.47, 31.0], [1.4, 6.34, 31.0], [1.33, 6.34, 27.88], [2.89, 3.48, 27.8]], "largest_force_eV_per_A": 0.073}, "run_times": ["structure search with the learned potential PET-MAD and D3 (188 atoms): 221 s on 16 vCPUs (AMD EPYC).", "r²SCAN+rVV10 potentials and edges of a bulk crystal in our DFT code, 2 runs (2 atoms): 5 to 7 s each on 16 vCPUs (AMD EPYC).", "HSE06 band edges of a bulk crystal in our DFT code, 2 runs (2 atoms): 4 to 8 s each on 16 vCPUs (AMD EPYC).", "r²SCAN+rVV10 relaxation of a slab in our DFT code, 3 runs (60 to 188 atoms): 27 to 328 s each on 16 vCPUs (AMD EPYC).", "r²SCAN+rVV10 single point of a slab in our DFT code, 3 runs (60 to 188 atoms): 20 to 120 s each on 16 vCPUs (AMD EPYC)."]}